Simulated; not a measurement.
{"formula": "La2RhTl8", "space_group": "P4/mmm", "property": "plasma frequency and Fermi velocity", "method": {"name": "r²SCAN", "program": "The DFT code and BoltzTraP2 26.3.1", "known_error": "In our tests on 28 metals, its plasma frequencies missed the measured ones by 13% in the median and were mostly too high, most of all in the magnets Fe and FeSn, at 1.7 and 2.6 times the measured."}, "notes": ["BoltzTraP2 interpolated the bands from 1155 irreducible k-points. The sums over the Fermi surface are at 300 K, without spin–orbit coupling. The plasma frequency is Drude's, unscreened. All electrons are taken to have one mean free path λ, which isn't calculated. Correlations that make electrons heavier are left out."], "structure": {"cell": {"a": 4.83, "c": 12.714}, "sites": [["La", "2g", 0, 0, 0.3033], ["Rh", "1a", 0, 0, 0], ["Tl", "2e", 0, 0.5, 0.5], ["Tl", "2h", 0.5, 0.5, 0.3121], ["Tl", "4i", 0, 0.5, 0.1191]], "relaxed_in": "r²SCAN", "starting_structure": "a guess, made by putting other elements into another crystal's structure, and relaxing or resizing it with learned potentials"}, "values": {"plasma_frequency_eV": 4.13, "rms_fermi_velocity_1e5_m_per_s": 6.26, "resistivity_times_mean_free_path_1e-16_ohm_m2": 19.1, "lowest_plasma_frequency_eV": 3.39, "highest_plasma_frequency_eV": 4.45, "resistivity_times_mean_free_path_along_best_axis_1e-16_ohm_m2": 16.8, "resistivity_times_mean_free_path_along_worst_axis_1e-16_ohm_m2": 26.5}, "ground_state": {"method": "r²SCAN", "program": "dft", "energy_above_hull_meV_per_atom": 0, "magnetic_order": "none"}, "notes_on_the_results": {"notes": ["The plasma frequency is 4.45 eV in the ab plane and 3.39 along c, with a root mean square of 4.13. On their own k-mesh, these sums have 0.45 states per eV and atom at the Fermi level.", "The resistivity times λ is 16.8 × 10⁻¹⁶ Ω m² in the ab plane and 26.5 along c, with a harmonic mean of 19.1."]}, "run_times": {"this_property": ["r²SCAN single point with band energies (11 atoms, 144 k-points, bands at 40 k-points): 37 s on 4 vCPUs (Intel Xeon).", "r²SCAN single point with band energies, 8 runs (11 atoms, 144 k-points): from 13 s (bands at 84 k-points) to 1.7 min (bands at 320 k-points) on 16 vCPUs (Intel Xeon), summing to 5.6 min.", "BoltzTraP2, band interpolation and Boltzmann transport, 5 runs (11 atoms, 7 bands): from 3 s (40 irreducible k-points) to 20 s (1,155 irreducible k-points) on 4 vCPUs (AMD EPYC), summing to 38 s.", "Together these used 95 vCPU-minutes."]}}